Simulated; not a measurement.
{"material": "P6₃/mmc Hf₂S(0001) on P3₁21 Te(10-10)", "family": "metals on semiconductors and insulators", "design": {"substrate": "Te", "film": "Hf2S", "fit": 1}, "method": "One abrupt interface between two stoichiometric slabs in vacuum, at 0 K, with the film strained to the substrate. Each crystal was relaxed beforehand in r²SCAN+rVV10 in VASP. The learned potential PET-MAD ranked its faces and endings, and with D3 chose the arrangement, and but for a ferromagnet set the film's thinning and inner displacements and each slab's far face, which DFT holds as they are. r²SCAN+rVV10 in our DFT code (PAW, 480 eV, dipole correction) relaxed up to 6 Å on each side of the interface, and the same atoms of each slab alone, for up to three pairs of endings. The values are those of the pair with the highest work of separation less what its two cuts cost in the potential. Band edges are those of the unstrained bulk crystals in HSE06, plus any spin–orbit shift from r²SCAN in VASP, lined up by the atoms' potentials in each slab's middle, and followed to the interface along any field there.", "check_against_measurements": {"summary": "The barriers were compared with published measurements on 249 pairs, whatever face was measured and with a pair's two barriers related by its measured gap, and were 0.45 eV off for electrons and 0.53 for holes (root mean square), with the largest misses on wide gaps. Their differences between two substrates under one metal beat predicting none, though for electrons only narrowly without the gaps of over 5 eV, but those between two metals on one substrate didn't: they were 0.44 eV off against 0.38, though 70% of those measured at 0.2 eV or more had the right sign. The works were compared with those of 62 pairs, mostly from liquid drops on ceramics or glass and then raised by 28% (the median by which the solid metals' calculated surface energies exceed their liquids' measured surface tensions), and were 0.76 J/m² too high on average, most of all on nitrides, SiC and diamond, and their differences were worse than predicting none (1.04 against 0.54 J/m²). The dipole is unchecked. Where two metals' barriers were calculated to differ by 0.65 eV or more, the measured difference was typically a third of that, so a ranking of metals is the calculation's, and may not hold in real contacts. The 25 electron barriers that were calculated at 0.6 eV or less, with 1.5 eV or more for holes, were 0.5 eV too low on average. About a fifth of the library was added after this comparison: most of its magnets, ordered alloys and semimetals, every crystal of over 24 atoms, and those with Pr, Nd or a noble gas. Eleven electron barriers with those metals, seven of them Cr's, were then 0.77 eV off, or 0.43 without Cr on BN, which was 2.2 eV too low. Three more were stopped unfinished.", "properties": {"electron barrier": {"bar": "missed, with an error in a change of substrate of 0.63 eV, against a bar of 0.40 and 1.31 for predicting no change", "least_change_taken_as_resolved": "0.65 eV"}, "hole barrier": {"bar": "missed, with an error in a change of substrate of 0.80 eV, against a bar of 0.40 and 1.71 for predicting no change", "least_change_taken_as_resolved": "0.8 eV"}}, "failed": {"a barrier's change between two metals on one substrate": "an error of 0.44 eV, against a bar of 0.40 and 0.38 for predicting no change", "work of separation": "an error in a change of 1.04 J/m², against a bar of 0.45 and 0.54 for predicting no change"}}, "known_limit": "Against measurements of liquid metals on crystals with a gap, this method's works of separation did worse than predicting no change. They are those of ideal, clean faces, and can be many times the measured ones, above all on diamond, SiC and nitrides.", "warnings": ["Nothing tests whether the two crystals would react, or whether this interface could be grown. Other faces, endings or oxygen contents can give very different values."], "caution": "Some of these results are doubtful; see the notes after them.", "substrate": {"formula": "Te", "space_group": "P3_121", "lattice_lengths_A": [4.467, 4.467, 5.95], "face": "(10-10)", "cells_in_the_ending": 1, "outer_planes_before_relaxing": "Te, Te at 1.0 Å, Te at 2.1 Å", "hse06_gap_eV": 0.41, "spin_orbit_coupling_included": true, "bare_ionisation_energy_eV": 4.7, "bare_electron_affinity_eV": 4.29}, "film": {"formula": "Hf2S", "space_group": "P6_3/mmc", "lattice_lengths_A": [3.366, 3.366, 11.71], "face": "(0001)", "cells_in_the_ending": 1, "outer_planes_before_relaxing": "Hf, Hf at 2.3 Å", "bare_work_function_eV": 4.42}, "fit": "8 cells of Hf₂S(0001) on 3 of Te(10-10), with [1-100] along [0001], in 79.7 Å² and 102 atoms; the film is strained by +2.1% and −0.5% in the plane and −0.6% along its normal", "values": {"electron_barrier_eV": 0.51, "hole_barrier_eV": -0.1, "work_of_separation_J_per_m2": 3.37, "shortest_distance_across_A": 2.79, "interface_dipole_eV": -0.38}, "standard_errors": {"electron_barrier_eV": 0.2, "hole_barrier_eV": 0.2}, "definitions": {"electron_barrier_eV": "The substrate's conduction edge less the Fermi level.", "hole_barrier_eV": "The Fermi level less the substrate's valence edge.", "work_of_separation_J_per_m2": "The energy to part the interface into two relaxed slabs, with the film still strained.", "shortest_distance_across_A": "The shortest distance between an atom of the substrate and one of the film.", "interface_dipole_eV": "How far joining raises the film's levels against the substrate's, from where a common vacuum level puts them.", "standard_errors": "Rough allowances for tied endings, a field in a slab or charge in r²SCAN's bands. They aren't statistical, and leave out the method's own error."}, "search": ["the learned potential PET-MAD, with D3's dispersion, relaxed 32 placings of 2 pairs of endings, and has a work of separation of 3.39 J/m² for this one", "Te ends, before relaxing and in one cell of its face, in Te, Te at 1.0 Å, Te at 2.1 Å", "Hf₂S ends, before relaxing and in one cell of its face, in Hf, Hf at 2.3 Å"], "other_endings": [], "bonding": "shortest distance across 2.79 Å (Hf–Te, the film's atom first); contacts within 1.17 times their covalent radii and 0.7 Å of both atoms' shortest: Hf–Te 22.6 per nm² at 2.79–3.16 Å", "structure": {"cell_A": [[0.0, 5.95, 0.0], [-13.4, 0.0, 0.0], [0.0, 0.0, 48.0]], "symbols": "Te Te Te Te Te Te Te Te Te Te Te Te Te Te Te Te Te Te Te Te Te Te Te Te Te Te Te Te Te Te Te Te Te Te Te Te Te Te Te Te Te Te Te Te Te Te Te Te Te Te Te Te Te Te S Hf Hf S Hf Hf S Hf Hf S Hf Hf S Hf Hf S Hf Hf S Hf Hf S Hf Hf S Hf Hf S Hf Hf S Hf Hf S Hf Hf S Hf Hf S Hf Hf S Hf Hf S Hf Hf", "substrate_atoms": 54, "positions_from_the_learned_potential_A": [[-6.18, 5.84, 7.24], [-7.86, 1.9, 8.15], [-6.12, 3.88, 9.26], [-8.36, 5.94, 11.16], [-5.65, 1.98, 12.17], [-8.34, 3.97, 13.2], [-6.11, 0.0, 15.01], [-7.88, 1.98, 16.04], [-6.11, 3.97, 17.07], [-8.34, 0.0, 18.88], [-5.65, 1.98, 19.91], [-8.34, 3.97, 20.93], [-6.11, 0.0, 22.75], [-7.88, 1.98, 23.78], [-5.66, 4.52, 25.06], [-8.76, 0.87, 26.14], [-7.99, 3.26, 28.88], [-10.05, 0.2, 28.96], [-1.72, 5.84, 7.24], [-3.4, 1.9, 8.15], [-1.65, 3.88, 9.26], [-3.89, 5.94, 11.16], [-1.18, 1.98, 12.17], [-3.87, 3.97, 13.2], [-1.64, 0.0, 15.01], [-3.42, 1.98, 16.04], [-1.64, 3.97, 17.07], [-3.87, 0.0, 18.88], [-1.18, 1.98, 19.91], [-3.87, 3.97, 20.93], [-1.64, 0.0, 22.75], [-3.42, 1.98, 23.78], [-1.19, 4.53, 25.05], [-4.35, 0.87, 26.13], [-4.04, 3.22, 28.92], [-6.05, 0.28, 28.93], [-10.65, 5.84, 7.24], [-12.33, 1.9, 8.15], [-10.58, 3.88, 9.26], [-12.83, 5.94, 11.16], [-10.12, 1.98, 12.17], [-12.81, 3.97, 13.2], [-10.57, 0.0, 15.01], [-12.35, 1.98, 16.04], [-10.57, 3.97, 17.07], [-12.81, 0.0, 18.88], [-10.12, 1.98, 19.91], [-12.81, 3.97, 20.93], [-10.57, 0.0, 22.75], [-12.35, 1.98, 23.78], [-10.11, 4.54, 25.06], [-13.24, 0.86, 26.14], [-12.25, 3.09, 28.93], [-1.72, 0.08, 28.94], [-1.16, 3.43, 40.76], [-1.16, 1.46, 39.24], [-2.84, 2.47, 36.84], [-1.17, 3.52, 35.07], [-2.85, 2.48, 33.35], [-1.01, 1.84, 30.95], [-4.51, 3.43, 40.76], [-4.51, 1.46, 39.24], [-6.19, 2.47, 36.84], [-4.54, 3.46, 35.07], [-6.18, 2.39, 33.26], [-4.35, 1.32, 30.96], [-2.84, 0.45, 40.76], [-2.84, 4.44, 39.24], [-4.51, 5.45, 36.84], [-2.86, 0.51, 35.09], [-4.53, 5.4, 33.33], [-2.75, 4.45, 31.06], [-7.86, 3.43, 40.76], [-7.86, 1.46, 39.24], [-9.54, 2.47, 36.84], [-7.84, 3.46, 35.06], [-9.51, 2.42, 33.33], [-7.94, 1.28, 30.89], [-6.19, 0.45, 40.76], [-6.19, 4.44, 39.24], [-7.86, 5.45, 36.84], [-6.2, 0.48, 35.06], [-7.86, 5.36, 33.26], [-6.13, 4.23, 30.89], [-11.21, 3.43, 40.76], [-11.21, 1.46, 39.24], [-12.89, 2.47, 36.84], [-11.19, 3.49, 35.1], [-12.87, 2.59, 33.36], [-11.31, 1.49, 31.07], [-9.54, 0.45, 40.76], [-9.54, 4.44, 39.24], [-11.21, 5.45, 36.84], [-9.51, 0.48, 35.08], [-11.2, 5.44, 33.35], [-9.68, 4.26, 30.97], [-12.89, 0.45, 40.76], [-12.89, 4.44, 39.24], [-1.16, 5.45, 36.84], [-12.88, 0.54, 35.07], [-1.18, 5.57, 33.36], [-13.04, 4.81, 30.95]], "relaxed_positions_A": [[-6.18, 5.84, 7.24], [-7.86, 1.9, 8.15], [-6.12, 3.88, 9.26], [-8.36, 5.94, 11.16], [-5.65, 1.98, 12.17], [-8.34, 3.97, 13.2], [-6.11, 0.0, 15.01], [-7.88, 1.98, 16.04], [-6.11, 3.97, 17.07], [-8.34, 0.0, 18.88], [-5.65, 1.98, 19.91], [-8.34, 3.97, 20.93], [-6.11, 0.0, 22.75], [-7.88, 1.98, 23.78], [-5.67, 4.52, 25.04], [-8.71, 0.85, 26.14], [-7.96, 3.27, 28.92], [-10.09, 0.18, 28.98], [-1.72, 5.84, 7.24], [-3.4, 1.9, 8.15], [-1.65, 3.88, 9.26], [-3.89, 5.94, 11.16], [-1.18, 1.98, 12.17], [-3.87, 3.97, 13.2], [-1.64, 0.0, 15.01], [-3.42, 1.98, 16.04], [-1.64, 3.97, 17.07], [-3.87, 0.0, 18.88], [-1.18, 1.98, 19.91], [-3.87, 3.97, 20.93], [-1.64, 0.0, 22.75], [-3.42, 1.98, 23.78], [-1.22, 4.49, 25.02], [-4.27, 0.85, 26.13], [-3.89, 3.21, 28.93], [-5.97, 0.3, 28.96], [-10.65, 5.84, 7.24], [-12.33, 1.9, 8.15], [-10.58, 3.88, 9.26], [-12.83, 5.94, 11.16], [-10.12, 1.98, 12.17], [-12.81, 3.97, 13.2], [-10.57, 0.0, 15.01], [-12.35, 1.98, 16.04], [-10.57, 3.97, 17.07], [-12.81, 0.0, 18.88], [-10.12, 1.98, 19.91], [-12.81, 3.97, 20.93], [-10.57, 0.0, 22.75], [-12.35, 1.98, 23.78], [-10.12, 4.53, 25.04], [-13.19, 0.8, 26.11], [-12.44, 2.94, 28.9], [-1.4, -0.09, 28.91], [-1.13, 3.47, 40.8], [-1.12, 1.5, 39.28], [-2.8, 2.51, 36.88], [-1.14, 3.55, 35.14], [-2.8, 2.53, 33.39], [-1.03, 1.74, 30.99], [-4.48, 3.47, 40.8], [-4.47, 1.5, 39.28], [-6.15, 2.51, 36.88], [-4.49, 3.5, 35.13], [-6.17, 2.45, 33.35], [-4.39, 1.42, 31.04], [-2.8, 0.49, 40.8], [-2.8, 4.48, 39.28], [-4.47, 5.49, 36.88], [-2.82, 0.55, 35.14], [-4.5, 5.44, 33.38], [-2.71, 4.56, 31.08], [-7.83, 3.47, 40.8], [-7.82, 1.5, 39.28], [-9.5, 2.51, 36.88], [-7.81, 3.5, 35.13], [-9.47, 2.46, 33.39], [-7.89, 1.29, 30.94], [-6.15, 0.49, 40.8], [-6.15, 4.48, 39.28], [-7.82, 5.49, 36.88], [-6.16, 0.52, 35.13], [-7.8, 5.42, 33.35], [-6.09, 4.26, 30.94], [-11.18, 3.47, 40.8], [-11.17, 1.5, 39.28], [-12.85, 2.51, 36.88], [-11.15, 3.52, 35.14], [-12.85, 2.61, 33.41], [-11.26, 1.58, 31.09], [-9.5, 0.49, 40.8], [-9.5, 4.48, 39.28], [-11.17, 5.49, 36.88], [-9.48, 0.52, 35.14], [-11.16, 5.49, 33.4], [-9.56, 4.33, 31.05], [-12.85, 0.49, 40.8], [-12.85, 4.48, 39.28], [-1.12, 5.49, 36.88], [-12.83, 0.57, 35.14], [-1.12, 5.6, 33.4], [-12.94, 4.69, 31.02]], "largest_force_eV_per_A": 0.015}, "notes_on_the_results": {"warnings": ["The Fermi level has reached r²SCAN's own valence band, whose carriers hold it back, so the barriers are less sure. The edges are read just behind the relaxed atoms.", "A negative barrier's size isn't reliable, since the edges were corrected after the charge had settled, and the k-mesh misses the band's extremum. It means that there is little or no barrier, and that the other is about the gap.", "The interface has rearranged, moving an atom of Te in Te by 3.2 Å. The work includes that, and another search could end elsewhere."]}, "run_times": ["structure search with the learned potential PET-MAD and D3 (102 atoms): 159 s on 16 vCPUs (AMD EPYC).", "r²SCAN+rVV10 potentials and edges of a bulk crystal in our DFT code (3 atoms): 4 s on 16 vCPUs (AMD EPYC).", "HSE06 band edges of a bulk crystal in our DFT code (3 atoms): 7 s on 16 vCPUs (AMD EPYC).", "r²SCAN+rVV10 relaxation of a slab in our DFT code, 3 runs (48 to 102 atoms): 67 to 1,418 s each on 16 vCPUs (AMD EPYC, Intel Xeon).", "r²SCAN+rVV10 single point of a slab in our DFT code, 3 runs (48 to 102 atoms): 74 to 449 s each on 16 vCPUs (AMD EPYC, Intel Xeon)."]}